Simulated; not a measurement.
{"material": "P4/nmm BaHBr(001) on R-3m Ba₂PCl(10-14)", "family": "junctions of semiconductors and insulators", "design": {"substrate": "Ba2PCl", "film": "BaHBr", "fit": 1}, "method": "One abrupt interface between two stoichiometric slabs in vacuum, at 0 K, with the film strained to the substrate. Indices are on the axes of each space group's standard setting. Each crystal was relaxed beforehand in r²SCAN+rVV10 in VASP. The learned potential PET-MAD ranked its faces and endings, and with D3 chose the arrangement, and but for magnetic metals and some other magnets set the film's thinning and inner displacements and each slab's far face, which DFT holds as they are. r²SCAN+rVV10 in our DFT code (PAW, 480 eV, dipole correction) relaxed up to 6 Å on each side of the interface, and the same atoms of each slab alone, for up to three pairs of endings. The values are those of the pair with the highest work of separation less the cost of its two cuts, which is the potential's less what the bare slabs gain in DFT. Band edges are those of the unstrained bulk crystals in HSE06, plus any spin–orbit shift from r²SCAN in VASP, lined up by the atoms' potentials in each slab's middle, and followed to the interface along any field there.", "check_against_measurements": {"summary": "The valence offsets were compared with published measurements on 103 pairs, whatever face was measured, and the conduction offsets on 40, many of them derived from measured gaps. They were 0.91 and 0.93 eV off (root mean square). Half of the valence offsets were within 0.38 eV, but 19 missed by over 1 eV, and the worst by 3.9 eV. Sorted afterwards, those with a face that is said to be made neutral by a partly filled plane, or with a warning of a field, did no better than predicting no change, and those with a gap of over 6 eV were about 1.2 eV off. The work and the dipole are unchecked. About a fifth of the library was added after this comparison: most of its magnets, ordered alloys and semimetals, every crystal of over 24 atoms, and those with Pr, Nd or a noble gas.", "properties": {"valence offset": {"bar": "missed, with a mean error in a change of 0.92 eV, against a bar of 0.35 and 1.76 for predicting no change", "least_change_taken_as_resolved": "0.95 eV"}, "conduction offset": {"bar": "missed, with a mean error in a change of 0.70 eV, against a bar of 0.35 and 1.42 for predicting no change", "least_change_taken_as_resolved": "0.95 eV"}}}, "known_limit": "Our DFT code often warns that a k-mesh, which is shifted off Γ, lacks the crystal's symmetry. For 107 bulk crystals with that warning, the HSE06 gaps were within 0.1 eV of VASP's. Its effect on the slabs is untested.", "warnings": ["Nothing tests how far the two crystals would react in time, or whether this interface could be grown. Other faces, endings or oxygen contents can give very different values."], "substrate": {"formula": "Ba2PCl", "space_group": "R-3m", "lattice_lengths_A": [4.645, 4.645, 22.327], "face": "(10-14)", "cells_in_the_ending": 1, "outer_planes_before_relaxing": "Ba₂PCl, Ba₂PCl at 3.4 Å", "on_the_relaxed_bare_face": "each element's outermost atom lies at a depth of 0.0 Å for Ba, 0.1 Å for Cl and 0.1 Å for P", "hse06_gap_eV": 1.82, "r2scan_rvv10_gap_without_spin_orbit_coupling_eV": 1.33, "spin_orbit_coupling_included": true, "bare_ionisation_energy_eV": 3.66, "bare_electron_affinity_eV": 1.84}, "film": {"formula": "BaHBr", "space_group": "P4/nmm", "lattice_lengths_A": [4.518, 4.518, 7.338], "face": "(001)", "cells_in_the_ending": 1, "outer_planes_before_relaxing": "Br, Ba at 1.1 Å, H₂ at 2.5 Å", "on_the_relaxed_bare_face": "each element's outermost atom lies at a depth of 0.0 Å for Br, 1.1 Å for Ba and 2.5 Å for H", "note": "The lattice lengths are the unstrained crystal's, and the bare levels the strained film's.", "hse06_gap_eV": 4.08, "r2scan_rvv10_gap_without_spin_orbit_coupling_eV": 3.44, "spin_orbit_coupling_included": true, "bare_ionisation_energy_eV": 6.32, "bare_electron_affinity_eV": 2.24}, "fit": "2 cells of BaHBr(001) on 1 of Ba₂PCl(10-14), with [100] along [1-210], in 42.6 Å² and 64 atoms; the film is strained by +2.8% and +1.5% in the plane and −2.1% along its normal", "values": {"valence_offset_eV": -1.6, "conduction_offset_eV": 0.66, "work_of_separation_J_per_m2": 0.56, "shortest_distance_across_A": 3.13, "interface_dipole_eV": 1.06, "alignment": "straddling (type I), with the lower conduction edge in Ba₂PCl and the higher valence edge in Ba₂PCl"}, "standard_errors": {}, "definitions": {"valence_offset_eV": "The film's valence edge less the substrate's.", "conduction_offset_eV": "The film's conduction edge less the substrate's.", "work_of_separation_J_per_m2": "The energy to part the interface into two relaxed slabs, with the film still strained.", "shortest_distance_across_A": "The shortest distance between an atom of the substrate and one of the film.", "interface_dipole_eV": "How far joining raises the film's levels against the substrate's, from where a common vacuum level puts them."}, "search": ["the learned potential PET-MAD, with D3's dispersion, relaxed 32 placings, and has a work of separation of 0.56 J/m² for this one", "Ba₂PCl ends, before relaxing and in one cell of its face, in Ba₂PCl, Ba₂PCl at 3.4 Å", "BaHBr ends, before relaxing and in one cell of its face, in Br, Ba at 1.1 Å, H₂ at 2.5 Å"], "other_endings": [], "bonding": "shortest distance across 3.13 Å (Br–Ba, the film's atom first); contacts within 1.17 times their covalent radii and 0.7 Å of both atoms' shortest: Br–Ba 4.7 per nm² at 3.13–3.20 Å, Ba–P 2.3 per nm² at 3.59 Å", "structure": {"cell_A": [[4.645, 0.0, 0.0], [0.0, 9.173, 0.0], [0.0, 0.0, 56.0]], "symbols": "Ba P Cl Ba Ba P Cl Ba Ba P Cl Ba Ba P Cl Ba Ba P Cl Ba Ba P Cl Ba Ba P Cl Ba Br Ba H H Ba Br Br Ba H H Ba Br Br Ba H H Ba Br Br Ba H H Ba Br Br Ba H H Ba Br Br Ba H H Ba Br", "substrate_atoms": 28, "positions_from_the_learned_potential_A": [[2.32, 2.25, 7.1], [4.64, 4.26, 7.22], [0.0, 8.94, 7.2], [2.32, 6.43, 7.28], [4.64, 4.47, 10.32], [2.32, 6.61, 10.4], [2.32, 2.02, 10.37], [0.0, 8.75, 10.52], [2.32, 6.79, 13.58], [0.0, 8.94, 13.68], [0.0, 4.35, 13.68], [2.32, 1.92, 13.79], [0.0, 9.14, 16.85], [2.32, 2.12, 16.95], [2.32, 6.71, 16.95], [4.64, 4.27, 17.05], [2.32, 2.32, 20.11], [0.0, 4.47, 20.21], [0.0, 9.06, 20.21], [2.32, 6.62, 20.31], [0.01, 4.66, 23.37], [2.33, 6.8, 23.46], [2.33, 2.18, 23.48], [0.01, 8.9, 23.66], [2.34, 6.88, 26.63], [0.01, 9.08, 26.92], [0.01, 4.41, 26.68], [2.34, 1.96, 26.72], [0.02, 4.45, 48.9], [2.34, 2.16, 47.77], [2.34, 4.45, 46.41], [0.01, 2.16, 46.41], [0.01, 4.46, 45.04], [2.34, 2.16, 43.99], [0.02, 4.45, 41.7], [2.34, 2.16, 40.64], [2.34, 4.45, 39.26], [0.02, 2.16, 39.26], [0.02, 4.45, 37.87], [2.34, 2.16, 36.81], [0.02, 4.45, 34.52], [2.34, 2.11, 33.47], [2.34, 4.45, 32.23], [0.02, 2.1, 32.09], [0.02, 4.46, 30.95], [2.34, 2.35, 29.84], [0.02, 9.04, 48.9], [2.34, 6.75, 47.77], [2.34, 9.04, 46.41], [0.01, 6.74, 46.41], [0.01, 9.04, 45.04], [2.34, 6.75, 43.99], [0.02, 9.04, 41.7], [2.34, 6.75, 40.64], [2.34, 9.04, 39.26], [0.02, 6.74, 39.26], [0.02, 9.04, 37.87], [2.34, 6.75, 36.81], [0.02, 9.04, 34.52], [2.34, 6.81, 33.47], [2.34, 9.04, 31.96], [0.02, 6.81, 32.1], [0.02, 9.05, 30.45], [2.34, 6.57, 29.83]], "relaxed_positions_A": [[2.32, 2.25, 7.1], [4.64, 4.26, 7.22], [0.0, 8.94, 7.2], [2.32, 6.43, 7.28], [4.64, 4.47, 10.32], [2.32, 6.61, 10.4], [2.32, 2.02, 10.37], [0.0, 8.75, 10.52], [2.32, 6.79, 13.58], [0.0, 8.94, 13.68], [0.0, 4.35, 13.68], [2.32, 1.92, 13.79], [0.0, 9.14, 16.85], [2.32, 2.12, 16.95], [2.32, 6.71, 16.95], [4.64, 4.27, 17.05], [2.32, 2.32, 20.11], [0.0, 4.47, 20.21], [0.0, 9.06, 20.21], [2.32, 6.62, 20.31], [0.01, 4.64, 23.37], [2.33, 6.79, 23.46], [2.33, 2.18, 23.48], [0.01, 8.91, 23.64], [2.33, 6.9, 26.64], [0.01, 9.1, 26.88], [0.01, 4.42, 26.67], [2.33, 2.01, 26.72], [0.01, 4.46, 48.92], [2.34, 2.17, 47.79], [2.34, 4.46, 46.43], [0.01, 2.16, 46.43], [0.01, 4.46, 45.06], [2.34, 2.17, 44.02], [0.02, 4.46, 41.73], [2.34, 2.17, 40.66], [2.34, 4.46, 39.28], [0.02, 2.17, 39.28], [0.02, 4.46, 37.9], [2.34, 2.17, 36.83], [0.02, 4.46, 34.54], [2.34, 2.11, 33.48], [2.34, 4.46, 32.24], [0.02, 2.1, 32.1], [0.02, 4.47, 30.96], [2.34, 2.35, 29.84], [0.01, 9.05, 48.92], [2.34, 6.75, 47.79], [2.34, 9.05, 46.43], [0.01, 6.75, 46.43], [0.01, 9.05, 45.06], [2.34, 6.75, 44.02], [0.02, 9.05, 41.73], [2.34, 6.75, 40.66], [2.34, 9.05, 39.28], [0.02, 6.75, 39.28], [0.02, 9.05, 37.9], [2.34, 6.75, 36.83], [0.02, 9.05, 34.54], [2.34, 6.82, 33.48], [2.34, 9.05, 31.97], [0.02, 6.82, 32.1], [0.02, 9.05, 30.47], [2.34, 6.58, 29.82]], "largest_force_eV_per_A": 0.033}, "run_times": ["structure search with the learned potential PET-MAD and D3 (64 atoms): 105 s on 16 vCPUs (AMD EPYC).", "r²SCAN+rVV10 potentials and edges of a bulk crystal in our DFT code, 2 runs (4 to 6 atoms): 4 to 6 s each on 16 vCPUs (AMD EPYC).", "HSE06 band edges of a bulk crystal in our DFT code, 2 runs (4 to 6 atoms): 5 to 13 s each on 16 vCPUs (AMD EPYC, Intel Xeon).", "r²SCAN+rVV10 relaxation of a slab in our DFT code, 3 runs (28 to 64 atoms): 11 to 79 s each on 16 vCPUs (AMD EPYC, Intel Xeon).", "r²SCAN+rVV10 single point of a slab in our DFT code, 3 runs (28 to 64 atoms): 24 to 88 s each on 16 vCPUs (Intel Xeon)."]}